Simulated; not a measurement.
{"material": "perovskite NdLuO₃, stress-free", "wanted": "its energy against competing phases", "series": ["perovskite NdMO₃, stress-free: M changes", "perovskite ALuO₃, stress-free: A changes"], "method": "Plane-wave PAW DFT in VASP 6.6.1 (a patched build, r10), at 0 K and without spin, in a neutral periodic cell, Nd₄Lu₄O₁₂. It has a cutoff of 600 eV, mostly the GW potentials, a correction for Pulay stress, and 16 k-points, moved a quarter of a step off Γ. The 4f shell of Nd and Lu is held in the core. The learned potential PET-MAD searched for distortions from 34 shaken starts, and PBEsol relaxed its lowest minimum. Each functional relaxed the atoms and the lattice itself, and went on downhill wherever a vibration at Γ was unstable, alone or with a strain, whose stiffness was taken from the learned potential. So only distortions with this cell's period were tried. Each other phase has its own search and relaxations, in a cell and on a k-mesh of its own. The ilmenite-type and 4H hexagonal cells had no test of their vibrations in DFT. HSE06's energies are for the r²SCAN+rVV10 structures, as PBEsol's on a fine k-mesh plus the hybrid's change from it on a coarse one.", "definitions": "A formula unit is that of the undoped host, NdLuO₃, with its share of any added or missing atoms. Energies have no zero-point or thermal part, and no surfaces. A cell's framework is the bonds of the cations on Lu's sites, up to 1.3 times each one's mean length. The cell counts as its phase while it keeps most of the ideal framework's bonds, gains few others, and keeps roughly its shape, so it may be tilted, distorted, or rebuilt around a dopant. Coordinations are Hoppe's effective ones.", "known_errors": ["These energies have no check against measurements for such oxides.", "In four cases, finer k-meshes moved these energies by up to 1.5 meV per formula unit (6% of that difference), and HSE06's by up to 4 meV (1% of that one).", "The learned potential slightly favours polar forms. Of the first 135 cells that were searched again from another seed, two ended lower, by 1 and 4 meV per formula unit. "], "doubts": ["Some of these results are doubtful; see the notes after them."], "the ilmenite-type phase's energy over the perovskite one's, in meV per formula unit": {"r²SCAN+rVV10": 348.1, "PBEsol": 266.1, "LDA": 316.3, "methods_agree_on_the_sign": "yes"}, "the 4H hexagonal phase's energy over the perovskite one's, in meV per formula unit": {"r²SCAN+rVV10": 729.5, "PBEsol": 592.0, "LDA": 679.8, "methods_agree_on_the_sign": "yes"}, "each_phase_in_r²SCAN+rVV10": {"perovskite": {"space_group": "Pnma", "a_b_c_A": [4.111, 4.111, 4.119], "volume_per_formula_unit_A3": 69.56, "mean_bond_A_and_coordination": {"Nd": [2.433, 5.7], "Lu": [2.184, 6.0]}, "framework's_bonds": {"ideal": 24, "lost": 0, "new": 0}, "largest_shift_from_an_ideal_site_A": 0.78, "HSE06_gap_eV": 6.52}, "ilmenite-type": {"space_group": "R-3", "a_b_c_A": [5.799, 5.799, 15.175], "volume_per_formula_unit_A3": 73.67, "mean_bond_A_and_coordination": {"Nd": [2.38, 5.8], "Lu": [2.215, 5.9]}, "framework's_bonds": {"ideal": 12, "lost": 0, "new": 0}, "largest_shift_from_an_ideal_site_A": 0.14, "HSE06_gap_eV": 5.54}, "4H hexagonal": {"space_group": "P1", "a_b_c_A": [5.821, 5.813, 10.564], "volume_per_formula_unit_A3": 77.71, "mean_bond_A_and_coordination": {"Nd": [2.369, 5.5], "Lu": [2.198, 5.6]}, "framework's_bonds": {"ideal": 24, "lost": 3, "new": 2}, "largest_shift_from_an_ideal_site_A": 2.35, "HSE06_gap_eV": 5.58}}, "notes_on_the_results": {"doubts": ["From some starts the learned potential relaxed the 4H hexagonal cell into another structure, which it put about 328 meV per formula unit lower, so that cell is probably only metastable.", "The 4H hexagonal cell is partly rebuilt, since its framework has 2 bonds that the ideal phase lacks."]}, "run_times": ["a search with the learned potential PET-MAD, 3 runs (10 to 20 atoms): 28 to 109 s each on 16 vCPUs (AMD EPYC, Intel Xeon).", "PBEsol relaxation in VASP, 7 runs (10 to 20 atoms): 36 to 248 s each on 16 vCPUs (AMD EPYC, Intel Xeon).", "PBEsol forces on displaced atoms in VASP, 2 runs (20 atoms): 416 to 680 s each on 16 vCPUs (AMD EPYC).", "r²SCAN+rVV10 relaxation in VASP, 3 runs (10 to 20 atoms): 204 to 934 s each on 16 vCPUs (AMD EPYC, Intel Xeon).", "PBEsol permittivity and Born charges by perturbation theory in VASP, 2 runs (20 atoms): 674 to 882 s each on 16 vCPUs (AMD EPYC, Intel Xeon).", "r²SCAN+rVV10 forces on displaced atoms in VASP, 2 runs (20 atoms): 778 to 998 s each on 16 vCPUs (AMD EPYC).", "r²SCAN+rVV10 relaxation under constant forces in VASP (20 atoms): 701 s on 16 vCPUs (AMD EPYC).", "r²SCAN+rVV10 levels on a fine mesh in VASP (20 atoms): 306 s on 16 vCPUs (Intel Xeon).", "PBEsol relaxation under constant forces in VASP (20 atoms): 229 s on 16 vCPUs (AMD EPYC).", "PBEsol levels on a fine mesh in VASP, 4 runs (10 to 20 atoms): 35 to 222 s each on 16 vCPUs (AMD EPYC, Intel Xeon).", "LDA relaxation in VASP, 3 runs (10 to 20 atoms): 52 to 258 s each on 16 vCPUs (AMD EPYC).", "LDA forces on displaced atoms in VASP (20 atoms): 377 s on 16 vCPUs (AMD EPYC).", "LDA permittivity and Born charges by perturbation theory in VASP (20 atoms): 772 s on 16 vCPUs (Intel Xeon).", "LDA relaxation under constant forces in VASP (20 atoms): 168 s on 16 vCPUs (Intel Xeon).", "LDA levels on a fine mesh in VASP (20 atoms): 194 s on 16 vCPUs (AMD EPYC).", "HSE06 single point in VASP, 3 runs (10 to 20 atoms): 355 to 452 s each on 32 vCPUs (AMD EPYC).", "dielectric-dependent hybrid single point in VASP (20 atoms): 401 s on 32 vCPUs (AMD EPYC).", "a relaxation with the learned potential PET-MAD (20 atoms): 57 s on 8 vCPUs (AMD EPYC)."]}